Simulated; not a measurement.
{"material": "F-43m BP(110) on I4₁/amd TiO₂(101)", "family": "junctions of semiconductors and insulators", "design": {"substrate": "TiO2 I4_1/amd", "film": "BP", "fit": 1}, "method": "One abrupt interface between two stoichiometric slabs in vacuum, at 0 K, with the film strained to the substrate. Indices are on the axes of each space group's standard setting. Each crystal was relaxed beforehand in r²SCAN+rVV10 in VASP. The learned potential PET-MAD ranked its faces and endings, and with D3 chose the arrangement, and but for magnetic metals and some other magnets set the film's thinning and inner displacements and each slab's far face, which DFT holds as they are. r²SCAN+rVV10 in our DFT code (PAW, 480 eV, dipole correction) relaxed up to 6 Å on each side of the interface, and the same atoms of each slab alone, for up to three pairs of endings. The values are those of the pair with the highest work of separation less the cost of its two cuts, which is the potential's less what the bare slabs gain in DFT. Band edges are those of the unstrained bulk crystals in HSE06, plus any spin–orbit shift from r²SCAN in VASP, lined up by the atoms' potentials in each slab's middle, and followed to the interface along any field there.", "check_against_measurements": {"summary": "The valence offsets were compared with published measurements on 103 pairs, whatever face was measured, and the conduction offsets on 40, many of them derived from measured gaps. They were 0.91 and 0.93 eV off (root mean square). Half of the valence offsets were within 0.38 eV, but 19 missed by over 1 eV, and the worst by 3.9 eV. Sorted afterwards, those with a face that is said to be made neutral by a partly filled plane, or with a warning of a field, did no better than predicting no change, and those with a gap of over 6 eV were about 1.2 eV off. The work and the dipole are unchecked. About a fifth of the library was added after this comparison: most of its magnets, ordered alloys and semimetals, every crystal of over 24 atoms, and those with Pr, Nd or a noble gas.", "properties": {"valence offset": {"bar": "missed, with a mean error in a change of 0.92 eV, against a bar of 0.35 and 1.76 for predicting no change", "least_change_taken_as_resolved": "0.95 eV"}, "conduction offset": {"bar": "missed, with a mean error in a change of 0.70 eV, against a bar of 0.35 and 1.42 for predicting no change", "least_change_taken_as_resolved": "0.95 eV"}}}, "known_limit": "Our DFT code often warns that a k-mesh, which is shifted off Γ, lacks the crystal's symmetry. For 107 bulk crystals with that warning, the HSE06 gaps were within 0.1 eV of VASP's. Its effect on the slabs is untested.", "warnings": ["Nothing tests how far the two crystals would react in time, or whether this interface could be grown. Other faces, endings or oxygen contents can give very different values."], "caution": "Some of these results are doubtful; see the notes after them.", "substrate": {"formula": "TiO2", "space_group": "I4_1/amd", "lattice_lengths_A": [3.785, 3.785, 9.516], "face": "(101)", "cells_in_the_ending": 1, "outer_planes_before_relaxing": "O, TiO at 0.8 Å, TiO at 1.5 Å, O at 2.3 Å", "on_the_relaxed_bare_face": "each element's outermost atom lies at a depth of 0.0 Å for O and 0.8 Å for Ti", "hse06_gap_eV": 3.59, "r2scan_rvv10_gap_without_spin_orbit_coupling_eV": 2.48, "spin_orbit_coupling_included": false, "bare_ionisation_energy_eV": 8.53, "bare_electron_affinity_eV": 4.94}, "film": {"formula": "BP", "space_group": "F-43m", "lattice_lengths_A": [4.527, 4.527, 4.527], "face": "(110)", "cells_in_the_ending": 1, "outer_planes_before_relaxing": "BP, BP at 1.6 Å", "on_the_relaxed_bare_face": "each element's outermost atom lies at a depth of 0.0 Å for P and 0.5 Å for B", "note": "The lattice lengths are the unstrained crystal's, and the bare levels the strained film's.", "hse06_gap_eV": 1.95, "r2scan_rvv10_gap_without_spin_orbit_coupling_eV": 1.38, "spin_orbit_coupling_included": false, "bare_ionisation_energy_eV": 6.1, "bare_electron_affinity_eV": 4.15}, "fit": "4 cells of BP(110) on 3 of TiO₂(101), with [1-1-2] along [1-1-1], in 58.2 Å² and 220 atoms; the film is strained by +2.4% and −2.0% in the plane and +0.0% along its normal", "values": {"valence_offset_eV": 2.73, "conduction_offset_eV": 1.08, "work_of_separation_J_per_m2": 0.91, "shortest_distance_across_A": 1.46, "interface_dipole_eV": 0.29, "alignment": "staggered (type II), with the lower conduction edge in TiO₂ and the higher valence edge in BP"}, "standard_errors": {"valence_offset_eV": 0.2, "conduction_offset_eV": 0.2, "interface_dipole_eV": 0.2}, "definitions": {"valence_offset_eV": "The film's valence edge less the substrate's.", "conduction_offset_eV": "The film's conduction edge less the substrate's.", "work_of_separation_J_per_m2": "The energy to part the interface into two relaxed slabs, with the film still strained.", "shortest_distance_across_A": "The shortest distance between an atom of the substrate and one of the film.", "interface_dipole_eV": "How far joining raises the film's levels against the substrate's, from where a common vacuum level puts them.", "standard_errors": "Rough allowances for tied endings, a field in a slab, charge in r²SCAN's bands or a semimetal's gap on the k-mesh. They aren't statistical, and leave out the method's own error."}, "search": ["the learned potential PET-MAD, with D3's dispersion, relaxed 32 placings, and has a work of separation of 1.03 J/m² for this one", "TiO₂ ends, before relaxing and in one cell of its face, in O, TiO at 0.8 Å, TiO at 1.5 Å, O at 2.3 Å", "BP ends, before relaxing and in one cell of its face, in BP, BP at 1.6 Å"], "other_endings": [], "bonding": "shortest distance across 1.46 Å (B–O, the film's atom first); contacts within 1.17 times their covalent radii and 0.7 Å of both atoms' shortest: B–O 3.4 per nm² at 1.46–1.47 Å, P–O 1.7 per nm² at 1.63 Å, B–Ti 1.7 per nm² at 2.39 Å, P–Ti 3.4 per nm² at 2.56–2.66 Å", "structure": {"cell_A": [[1.893, 5.121, 0.0], [-9.463, 5.121, 0.0], [0.0, 0.0, 56.0]], "symbols": "O Ti O O Ti O O Ti O O Ti O O Ti O O Ti O O Ti O O Ti O O Ti O O Ti O O Ti O O Ti O O Ti O O Ti O O Ti O O Ti O O Ti O O Ti O O Ti O O Ti O O Ti O O Ti O O Ti O O Ti O O Ti O O Ti O O Ti O O Ti O O Ti O O Ti O O Ti O O Ti O O Ti O O Ti O O Ti O O Ti O B P B P B P B P B P B P B P B P B P B P B P B P B P B P B P B P B P B P B P B P B P B P B P B P B P B P B P B P B P B P B P B P B P B P B P B P B P B P B P B P B P B P B P B P B P B P B P B P B P B P B P B P B P B P B P B P", "substrate_atoms": 108, "positions_from_the_learned_potential_A": [[-5.68, 6.07, 6.88], [-5.68, 7.68, 7.73], [-3.79, 8.18, 7.51], [-7.57, 4.52, 8.28], [-5.69, 4.89, 8.3], [-5.68, 6.75, 9.24], [-5.68, 4.5, 10.34], [-5.67, 6.26, 11.14], [-3.79, 6.66, 11.26], [-5.68, 8.14, 11.82], [-5.68, 3.39, 11.96], [-5.68, 5.23, 12.7], [-3.79, 8.17, 13.87], [-5.68, 4.9, 14.6], [-3.79, 5.26, 14.75], [-5.68, 6.74, 15.34], [-3.79, 7.11, 15.48], [-5.68, 3.83, 16.21], [-3.79, 6.77, 17.39], [-5.68, 3.5, 18.12], [-5.68, 8.99, 18.27], [-5.68, 5.34, 18.85], [-3.79, 5.71, 19.0], [-3.79, 7.55, 19.73], [-3.79, 5.38, 20.9], [-3.79, 7.22, 21.64], [-5.68, 7.55, 21.8], [-5.67, 3.94, 22.29], [-7.56, 4.29, 22.42], [-3.83, 6.14, 23.29], [-5.5, 9.07, 24.36], [-3.75, 5.8, 25.19], [-5.72, 6.02, 25.58], [-3.82, 7.59, 25.79], [-5.73, 8.0, 25.83], [-8.15, 4.45, 26.76], [-0.0, 0.95, 6.88], [-0.0, 2.56, 7.73], [-7.57, 8.18, 7.51], [-0.0, 4.52, 8.28], [-7.58, 10.01, 8.3], [-0.0, 1.63, 9.24], [-7.57, 9.62, 10.34], [0.0, 1.14, 11.14], [-7.57, 6.66, 11.26], [-0.0, 3.02, 11.82], [-7.57, 8.51, 11.96], [-0.0, 0.11, 12.7], [-7.57, 8.17, 13.87], [-7.57, 10.02, 14.6], [-7.57, 5.26, 14.75], [-0.0, 1.62, 15.34], [-7.57, 7.11, 15.48], [-7.57, 8.95, 16.21], [-7.57, 6.77, 17.39], [-7.57, 8.62, 18.12], [0.0, 3.86, 18.27], [-0.0, 0.22, 18.85], [-7.57, 5.71, 19.0], [-7.57, 7.55, 19.73], [-7.57, 5.38, 20.9], [-7.57, 7.22, 21.64], [0.0, 2.46, 21.8], [-7.56, 9.04, 22.4], [-0.01, 4.29, 22.5], [-7.58, 6.08, 23.23], [-0.08, 3.99, 24.42], [-7.57, 5.76, 25.09], [0.01, 0.99, 25.32], [-7.53, 7.67, 25.32], [0.12, 2.78, 26.03], [0.05, 4.69, 26.83], [-1.9, 6.07, 6.88], [-3.79, 2.56, 7.73], [-1.89, 3.06, 7.51], [-3.79, 4.52, 8.28], [-1.9, 4.89, 8.3], [-1.89, 6.75, 9.24], [-1.89, 4.5, 10.34], [-1.89, 6.26, 11.14], [-1.89, 1.54, 11.26], [-3.79, 3.02, 11.82], [-1.89, 3.39, 11.96], [-1.89, 5.23, 12.7], [-1.89, 3.05, 13.87], [-1.89, 4.9, 14.6], [0.0, 5.26, 14.75], [-1.89, 6.74, 15.34], [-1.89, 1.99, 15.48], [-1.89, 3.83, 16.21], [-1.89, 1.65, 17.39], [-1.89, 3.5, 18.12], [-3.79, 3.86, 18.27], [-1.89, 5.34, 18.85], [0.0, 5.71, 19.0], [-1.89, 2.43, 19.73], [0.0, 5.38, 20.9], [-1.89, 2.1, 21.64], [-3.78, 2.43, 21.85], [-1.9, 3.95, 22.37], [-3.79, 4.33, 22.49], [-1.83, 1.04, 23.25], [-3.89, 3.98, 24.44], [0.01, 5.78, 25.07], [-1.86, 6.17, 25.24], [-1.86, 2.49, 25.88], [-3.68, 2.89, 25.96], [-3.29, 4.61, 26.89], [-3.21, 2.6, 48.65], [-3.38, 4.43, 49.12], [-2.44, 5.0, 47.41], [-2.48, 6.92, 47.39], [-3.39, 2.44, 45.78], [-3.39, 4.38, 45.79], [-2.44, 5.0, 44.19], [-2.45, 6.94, 44.19], [-3.39, 2.44, 42.59], [-3.4, 4.38, 42.59], [-2.44, 5.0, 40.99], [-2.45, 6.94, 40.99], [-3.39, 2.44, 39.39], [-3.4, 4.38, 39.39], [-2.44, 5.0, 37.79], [-2.45, 6.94, 37.79], [-3.39, 2.44, 36.19], [-3.4, 4.38, 36.19], [-2.44, 5.0, 34.59], [-2.45, 6.94, 34.59], [-3.38, 2.44, 33.0], [-3.39, 4.38, 32.99], [-2.42, 5.0, 31.4], [-2.44, 6.94, 31.42], [-3.39, 2.44, 29.83], [-3.39, 4.37, 29.82], [-2.58, 5.01, 28.11], [-2.44, 6.99, 28.23], [0.58, 5.16, 48.65], [-1.49, 1.87, 49.12], [-0.55, 2.44, 47.41], [-0.59, 4.36, 47.39], [0.4, 5.0, 45.78], [-1.5, 1.82, 45.79], [-0.55, 2.44, 44.19], [-0.56, 4.38, 44.19], [0.4, 5.0, 42.59], [-1.5, 1.82, 42.59], [-0.55, 2.44, 40.99], [-0.56, 4.38, 40.99], [0.4, 5.0, 39.39], [-1.5, 1.82, 39.39], [-0.55, 2.44, 37.79], [-0.56, 4.38, 37.79], [0.4, 5.0, 36.19], [-1.5, 1.82, 36.19], [-0.55, 2.44, 34.59], [-0.56, 4.38, 34.59], [0.4, 5.0, 32.99], [-1.5, 1.81, 32.99], [-0.55, 2.43, 31.39], [-0.55, 4.37, 31.38], [0.39, 5.0, 29.76], [-1.54, 1.8, 29.78], [-0.44, 2.49, 28.4], [-0.68, 4.34, 28.23], [-6.99, 7.72, 48.65], [-7.17, 9.55, 49.12], [-8.12, 5.0, 47.41], [-8.16, 6.92, 47.39], [-7.17, 7.56, 45.78], [-7.18, 9.5, 45.79], [-8.12, 5.0, 44.19], [-8.13, 6.94, 44.19], [-7.17, 7.56, 42.59], [-7.18, 9.5, 42.59], [-8.12, 5.0, 40.99], [-8.13, 6.94, 40.99], [-7.17, 7.56, 39.39], [-7.18, 9.5, 39.39], [-8.12, 5.0, 37.79], [-8.13, 6.94, 37.79], [-7.17, 7.56, 36.19], [-7.18, 9.5, 36.19], [-8.12, 5.0, 34.59], [-8.13, 6.94, 34.59], [-7.18, 7.56, 32.98], [-7.18, 9.5, 32.97], [-8.13, 5.0, 31.35], [-8.13, 6.94, 31.38], [-7.16, 7.57, 29.78], [-7.19, 9.49, 29.7], [-7.99, 4.98, 28.12], [-8.16, 6.95, 28.19], [-5.1, 5.16, 48.65], [-5.28, 6.99, 49.12], [-4.34, 7.56, 47.41], [-6.26, 4.36, 47.39], [-5.28, 5.0, 45.78], [-5.29, 6.94, 45.79], [-4.33, 7.56, 44.19], [-6.23, 4.38, 44.19], [-5.28, 5.0, 42.59], [-5.29, 6.94, 42.59], [-4.33, 7.56, 40.99], [-6.23, 4.38, 40.99], [-5.28, 5.0, 39.39], [-5.29, 6.94, 39.39], [-4.33, 7.56, 37.79], [-6.23, 4.38, 37.79], [-5.28, 5.0, 36.19], [-5.29, 6.94, 36.19], [-4.33, 7.56, 34.59], [-6.23, 4.38, 34.59], [-5.28, 5.01, 33.01], [-5.29, 6.94, 33.0], [-4.33, 7.58, 31.43], [-6.23, 4.39, 31.43], [-5.22, 5.01, 29.89], [-5.31, 6.93, 29.83], [-4.15, 7.74, 28.58], [-6.13, 4.44, 28.32]], "relaxed_positions_A": [[-5.68, 6.07, 6.88], [-5.68, 7.68, 7.73], [-3.79, 8.18, 7.51], [-7.57, 4.52, 8.28], [-5.69, 4.89, 8.3], [-5.68, 6.75, 9.24], [-5.68, 4.5, 10.34], [-5.67, 6.26, 11.14], [-3.79, 6.66, 11.26], [-5.68, 8.14, 11.82], [-5.68, 3.39, 11.96], [-5.68, 5.23, 12.7], [-3.79, 8.17, 13.87], [-5.68, 4.9, 14.6], [-3.79, 5.26, 14.75], [-5.68, 6.74, 15.34], [-3.79, 7.11, 15.48], [-5.68, 3.83, 16.21], [-3.79, 6.77, 17.39], [-5.68, 3.5, 18.12], [-5.68, 8.99, 18.27], [-5.68, 5.34, 18.85], [-3.79, 5.71, 19.0], [-3.79, 7.55, 19.73], [-3.79, 5.38, 20.9], [-3.79, 7.22, 21.64], [-5.69, 7.55, 21.79], [-5.68, 3.94, 22.29], [-7.57, 4.28, 22.42], [-3.83, 6.15, 23.29], [-5.49, 9.07, 24.36], [-3.77, 5.81, 25.18], [-5.73, 6.03, 25.51], [-3.85, 7.57, 25.89], [-5.76, 8.01, 25.8], [-8.14, 4.42, 26.79], [-0.0, 0.95, 6.88], [-0.0, 2.56, 7.73], [-7.57, 8.18, 7.51], [-0.0, 4.52, 8.28], [-7.58, 10.01, 8.3], [-0.0, 1.63, 9.24], [-7.57, 9.62, 10.34], [0.0, 1.14, 11.14], [-7.57, 6.66, 11.26], [0.0, 3.02, 11.82], [-7.57, 8.51, 11.96], [0.0, 0.11, 12.7], [-7.57, 8.17, 13.87], [-7.57, 10.02, 14.6], [-7.57, 5.26, 14.75], [0.0, 1.62, 15.34], [-7.57, 7.11, 15.48], [-7.57, 8.95, 16.21], [-7.57, 6.77, 17.39], [-7.57, 8.62, 18.12], [0.0, 3.86, 18.27], [0.0, 0.22, 18.85], [-7.57, 5.71, 19.0], [-7.57, 7.55, 19.73], [-7.57, 5.38, 20.9], [-7.57, 7.22, 21.64], [-0.0, 2.47, 21.79], [-7.57, 9.03, 22.42], [-0.02, 4.29, 22.52], [-7.59, 6.08, 23.23], [-0.12, 3.99, 24.44], [-7.59, 5.79, 25.08], [-0.0, 1.01, 25.33], [-7.55, 7.68, 25.3], [0.08, 2.8, 26.04], [0.1, 4.71, 26.84], [-1.9, 6.07, 6.88], [-3.79, 2.56, 7.73], [-1.89, 3.06, 7.51], [-3.79, 4.52, 8.28], [-1.9, 4.89, 8.3], [-1.89, 6.75, 9.24], [-1.89, 4.5, 10.34], [-1.89, 6.26, 11.14], [-1.89, 1.54, 11.26], [-3.79, 3.02, 11.82], [-1.89, 3.39, 11.96], [-1.89, 5.23, 12.7], [-1.89, 3.05, 13.87], [-1.89, 4.9, 14.6], [0.0, 5.26, 14.75], [-1.89, 6.74, 15.34], [-1.89, 1.99, 15.48], [-1.89, 3.83, 16.21], [-1.89, 1.65, 17.39], [-1.89, 3.5, 18.12], [-3.79, 3.86, 18.27], [-1.89, 5.34, 18.85], [0.0, 5.71, 19.0], [-1.89, 2.43, 19.73], [0.0, 5.38, 20.9], [-1.89, 2.1, 21.64], [-3.78, 2.44, 21.84], [-1.91, 3.95, 22.38], [-3.8, 4.32, 22.51], [-1.83, 1.04, 23.26], [-3.91, 3.99, 24.45], [-0.01, 5.79, 25.09], [-1.88, 6.19, 25.24], [-1.9, 2.47, 25.94], [-3.7, 2.89, 25.98], [-3.29, 4.63, 26.89], [-3.18, 2.61, 48.67], [-3.35, 4.45, 49.15], [-2.41, 5.01, 47.43], [-2.45, 6.94, 47.41], [-3.36, 2.46, 45.8], [-3.36, 4.39, 45.82], [-2.41, 5.02, 44.21], [-2.42, 6.95, 44.21], [-3.36, 2.46, 42.61], [-3.36, 4.39, 42.61], [-2.41, 5.02, 41.01], [-2.42, 6.95, 41.01], [-3.36, 2.46, 39.41], [-3.36, 4.39, 39.41], [-2.41, 5.02, 37.81], [-2.42, 6.95, 37.81], [-3.36, 2.46, 36.21], [-3.36, 4.39, 36.21], [-2.41, 5.02, 34.61], [-2.42, 6.95, 34.61], [-3.35, 2.46, 33.02], [-3.36, 4.39, 33.01], [-2.39, 5.02, 31.41], [-2.41, 6.96, 31.43], [-3.34, 2.47, 29.86], [-3.36, 4.41, 29.83], [-2.56, 5.03, 28.09], [-2.41, 7.01, 28.26], [0.61, 5.17, 48.67], [-1.46, 1.89, 49.15], [-0.52, 2.45, 47.43], [-0.56, 4.38, 47.41], [0.43, 5.02, 45.8], [-1.47, 1.83, 45.82], [-0.52, 2.46, 44.21], [-0.52, 4.39, 44.21], [0.43, 5.02, 42.61], [-1.47, 1.83, 42.61], [-0.52, 2.46, 41.01], [-0.52, 4.39, 41.01], [0.43, 5.02, 39.41], [-1.47, 1.83, 39.41], [-0.52, 2.46, 37.81], [-0.52, 4.39, 37.81], [0.43, 5.02, 36.21], [-1.47, 1.83, 36.21], [-0.52, 2.46, 34.61], [-0.52, 4.39, 34.61], [0.43, 5.01, 33.01], [-1.47, 1.83, 33.01], [-0.52, 2.45, 31.41], [-0.52, 4.39, 31.4], [0.4, 5.02, 29.78], [-1.49, 1.83, 29.8], [-0.45, 2.5, 28.36], [-0.65, 4.38, 28.25], [-6.96, 7.74, 48.67], [-7.14, 9.57, 49.15], [-8.09, 5.01, 47.43], [-8.13, 6.94, 47.41], [-7.14, 7.58, 45.8], [-7.15, 9.52, 45.82], [-8.09, 5.02, 44.21], [-8.1, 6.95, 44.21], [-7.14, 7.58, 42.61], [-7.15, 9.51, 42.61], [-8.09, 5.02, 41.01], [-8.1, 6.95, 41.01], [-7.14, 7.58, 39.41], [-7.15, 9.51, 39.41], [-8.09, 5.02, 37.81], [-8.1, 6.95, 37.81], [-7.14, 7.58, 36.21], [-7.15, 9.51, 36.21], [-8.09, 5.02, 34.61], [-8.1, 6.95, 34.61], [-7.15, 7.58, 33.0], [-7.15, 9.51, 32.99], [-8.1, 5.02, 31.36], [-8.1, 6.95, 31.39], [-7.15, 7.58, 29.79], [-7.16, 9.51, 29.71], [-7.98, 4.99, 28.14], [-8.13, 6.96, 28.19], [-5.07, 5.17, 48.67], [-5.25, 7.01, 49.15], [-4.31, 7.58, 47.43], [-6.23, 4.38, 47.41], [-5.25, 5.02, 45.8], [-5.25, 6.96, 45.82], [-4.3, 7.58, 44.21], [-6.2, 4.39, 44.21], [-5.25, 5.02, 42.61], [-5.26, 6.95, 42.61], [-4.3, 7.58, 41.01], [-6.2, 4.39, 41.01], [-5.25, 5.02, 39.41], [-5.26, 6.95, 39.41], [-4.3, 7.58, 37.81], [-6.2, 4.39, 37.81], [-5.25, 5.02, 36.21], [-5.26, 6.95, 36.21], [-4.3, 7.58, 34.61], [-6.2, 4.39, 34.61], [-5.25, 5.02, 33.03], [-5.26, 6.95, 33.02], [-4.29, 7.6, 31.44], [-6.2, 4.4, 31.44], [-5.19, 5.04, 29.91], [-5.29, 6.95, 29.84], [-4.11, 7.79, 28.62], [-6.09, 4.5, 28.29]], "largest_force_eV_per_A": 0.036}, "notes_on_the_results": {"warnings": ["The slab of TiO₂ carries a field, by which its levels are put 0.20 eV lower at the interface than in its middle. The values are less sure for that.", "In r²SCAN's narrower gaps the two crystals' bands overlap, so charge that passes between them may make the offsets too small."]}, "run_times": ["structure search with the learned potential PET-MAD and D3 (220 atoms): 735 s on 16 vCPUs (AMD EPYC).", "r²SCAN+rVV10 potentials and edges of a bulk crystal in our DFT code, 2 runs (2 to 6 atoms): 6 to 7 s each on 16 vCPUs (Intel Xeon).", "HSE06 band edges of a bulk crystal in our DFT code, 2 runs (2 to 6 atoms): 7 to 8 s each on 16 vCPUs (AMD EPYC, Intel Xeon).", "r²SCAN+rVV10 relaxation of a slab in our DFT code, 3 runs (108 to 220 atoms): 84 to 348 s each on 16 vCPUs (AMD EPYC, Intel Xeon).", "r²SCAN+rVV10 single point of a slab in our DFT code, 3 runs (108 to 220 atoms): 36 to 172 s each on 16 vCPUs (Intel Xeon)."]}